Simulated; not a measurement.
{"series": "The ideal strength of L1₂ crystals in shear on (1 1 1) along [-1 -1 2]", "what_changes": "the crystal", "about": "These values are gathered from the members' own records, and the series may have further members that aren't given here. A pair of members is compared in the methods that have both. The methods disagree on it if two put it in opposite orders, each by more than any stated margin, and it's otherwise too close to tell if one is within that margin. Signs are counted likewise. A percentage is null where the mean size is within the margin. Agreement between methods doesn't show that they're right.", "quantities": [{"quantity": "the peak stress, in GPa", "methods_and_checks": ["The ideal strength is the first peak of the true stress against the engineering strain, along a path that keeps the cell's periodicity and the symmetry that the load leaves. It is an upper bound for a crystal with no defects, and real ones usually fail far below it. Each functional followed its own path in VASP 6.6.1 (a patched build). On the cases calculated so far, the main method missed its check against published measurements, most of them taken from abstracts or at second hand: a crystal's lowest limit in shear differed from the stress at an indenter's first pop-in by 38% (1.9 GPa) at the median of 22 crystals, and was the higher in 12, and the order was right in 83% of the pairs whose measurements differ by over 30%."], "members": [{"member": "L1₂ Al3Sc", "note": "In r²SCAN the path becomes unstable at about 19.0% strain and 10.7 GPa, which is 83% of its highest stress, by a soft phonon at q = (0.5, 0.5, 0.5). Beyond that the crystal would leave this path. It may fail there, or turn into a less symmetric form that carries more, which wasn't followed.", "r2SCAN": 12.8, "PBEsol": 11.9, "RPBE": 10.6}, {"member": "L1₂ Ni3Al", "note": "In PBEsol the path becomes unstable at about 14.1% strain and 11.5 GPa, which is 63% of its highest stress, by a long elastic wave that runs along about (-0.4, 0, 0.9) in x, y and z and moves the atoms along (0, -1, 0). Beyond that the crystal would leave this path. It may fail there, or turn into a less symmetric form that carries more, which wasn't followed.", "PBEsol": 18.1, "r2SCAN": 19.2, "RPBE": 15.3}, {"member": "L1₂ Ni3Si", "note": "In r²SCAN the path becomes unstable at about 7.5% strain and 8.46 GPa, which is 40% of its highest stress, by a soft phonon at q = (0.5, 0.5, 0.5). Beyond that the crystal would leave this path. It may fail there, or turn into a less symmetric form that carries more, which wasn't followed.", "r2SCAN": 20.9, "PBEsol": 20.3, "RPBE": 17.0}], "agreement": {"margin": 0.2, "all methods": {"on_each_member's_sign": {"agree": 3, "disagree": 0}, "on_each_pair's_order": {"agree": 3, "disagree": 0}}, "PBEsol against r2SCAN": {"on_each_member's_sign": {"agree": 3, "disagree": 0}, "on_each_pair's_order": {"agree": 3, "disagree": 0}, "mean_difference": -0.867, "mean_absolute_difference_as_percent_of_the_mean_size": 4.9, "mean_absolute_difference_in_changes_between_members_as_percent_of_their_mean_size": 6.2}, "RPBE against r2SCAN": {"on_each_member's_sign": {"agree": 3, "disagree": 0}, "on_each_pair's_order": {"agree": 3, "disagree": 0}, "mean_difference": -3.33, "mean_absolute_difference_as_percent_of_the_mean_size": 18.9, "mean_absolute_difference_in_changes_between_members_as_percent_of_their_mean_size": 21.0}}}, {"quantity": "the strain at the peak, in per cent", "methods_and_checks": ["The ideal strength is the first peak of the true stress against the engineering strain, along a path that keeps the cell's periodicity and the symmetry that the load leaves. It is an upper bound for a crystal with no defects, and real ones usually fail far below it. Each functional followed its own path in VASP 6.6.1 (a patched build). On the cases calculated so far, the main method missed its check against published measurements, most of them taken from abstracts or at second hand: a crystal's lowest limit in shear differed from the stress at an indenter's first pop-in by 38% (1.9 GPa) at the median of 22 crystals, and was the higher in 12, and the order was right in 83% of the pairs whose measurements differ by over 30%."], "members": [{"member": "L1₂ Al3Sc", "note": "In r²SCAN the path becomes unstable at about 19.0% strain and 10.7 GPa, which is 83% of its highest stress, by a soft phonon at q = (0.5, 0.5, 0.5). Beyond that the crystal would leave this path. It may fail there, or turn into a less symmetric form that carries more, which wasn't followed.", "r2SCAN": 31.5, "PBEsol": 31.5, "RPBE": 31.5}, {"member": "L1₂ Ni3Al", "note": "In PBEsol the path becomes unstable at about 14.1% strain and 11.5 GPa, which is 63% of its highest stress, by a long elastic wave that runs along about (-0.4, 0, 0.9) in x, y and z and moves the atoms along (0, -1, 0). Beyond that the crystal would leave this path. It may fail there, or turn into a less symmetric form that carries more, which wasn't followed.", "PBEsol": 28.0, "r2SCAN": 28.0, "RPBE": 28.0}, {"member": "L1₂ Ni3Si", "note": "In r²SCAN the path becomes unstable at about 7.5% strain and 8.46 GPa, which is 40% of its highest stress, by a soft phonon at q = (0.5, 0.5, 0.5). Beyond that the crystal would leave this path. It may fail there, or turn into a less symmetric form that carries more, which wasn't followed.", "r2SCAN": 23.2, "PBEsol": 24.5, "RPBE": 23.0}], "agreement": {"margin": 2.0, "all methods": {"on_each_member's_sign": {"agree": 3, "disagree": 0}, "on_each_pair's_order": {"agree": 3, "disagree": 0}}, "PBEsol against r2SCAN": {"on_each_member's_sign": {"agree": 3, "disagree": 0}, "on_each_pair's_order": {"agree": 3, "disagree": 0}, "mean_difference": 0.433, "mean_absolute_difference_as_percent_of_the_mean_size": 1.6, "mean_absolute_difference_in_changes_between_members_as_percent_of_their_mean_size": 15.7}, "RPBE against r2SCAN": {"on_each_member's_sign": {"agree": 3, "disagree": 0}, "on_each_pair's_order": {"agree": 3, "disagree": 0}, "mean_difference": -0.0667, "mean_absolute_difference_as_percent_of_the_mean_size": 0.2, "mean_absolute_difference_in_changes_between_members_as_percent_of_their_mean_size": 2.4}}}]}